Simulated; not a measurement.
{"formula": "Ta2Cr4Si5", "space_group": "Ibam", "property": "altermagnetism and spin splitting", "method": {"name": "r²SCAN", "program": "dft", "known_error": "Its classing of a given order agreed with a second analysis for all 137 antiferromagnets in our tests, so it is as sure as the calculated order and structure."}, "notes": ["The values leave out spin–orbit coupling.", "The remaining notes are on the crystal's structure and ground state.", "r²SCAN can give a metal moments that are too large, or that the real one lacks, and can choose the wrong order."], "caution": "The crystal's structure or ground state is in some doubt; see the notes after the results.", "values": {"is_altermagnet": false, "largest_spin_moment_within_a_sphere_μB": 1.65}, "structure": {"cell": {"a": 7.481, "b": 15.765, "c": 4.84}, "sites": [["Ta", "8j", 0.1199, 0.1423, 0], ["Cr", "8g", 0, 0.3078, 0.25], ["Cr", "8j", 0.2455, 0.4389, 0], ["Si", "4a", 0, 0, 0.25], ["Si", "8j", 0.0776, 0.5644, 0], ["Si", "8j", 0.2073, 0.7876, 0]], "relaxed_in": "r²SCAN", "starting_structure": "a guess, made by putting other elements into another crystal's structure, and relaxing or resizing it with learned potentials"}, "ground_state": {"method": "r²SCAN", "program": "dft", "energy_above_hull_meV_per_atom": 0, "magnetic_order": "antiferromagnetic"}, "notes_on_the_results": {"notes": ["In the calculated order, spins are opposed in all of the Cr1–Cr1 pairs at 2.42 Å and in half of the Cr1–Cr2 pairs at 3.02 Å. An element's sites are numbered as they come in the structure. The real crystal's pattern can be another.", "It isn't an altermagnet, since an inversion takes one spin's atoms to the other's, which makes the two spins' bands the same at every k-point. None of the orders that were searched is one.", "The remaining notes are on the crystal's structure and ground state.", "In its magnetic order, a distortion strains the crystal by up to 0.2% and shifts atoms by up to 0.04 Å, which is averaged out in the structure that is given."]}}